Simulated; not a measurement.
{"property": "how strain changes a point defect's energies", "host": "silicon", "formula": "Si", "defect": "an interstitial Os", "symbol": "Os_i", "method": "Plane-wave PAW DFT, in a supercell of 256 sites with one k-point away from Γ, Gaussian smearing of 0.01 eV and no symmetry, at 0 K and without vibrations, dispersion or spin–orbit coupling. Each charge starts from its own lowest site, structure and spin, which a search of many sites, rebonded shapes and random moves had found in r²SCAN and HSE06, without strain. HSE06 relaxed the atoms to 0.005 eV/Å without strain, and to 0.01 at each strain of the series. DD-r²SCAN and r²SCAN each moved the atoms again, without strain. Each method has its own lattice and elastic constants, and its cutoff's middle is 390 eV in HSE06, 570 eV in DD-r²SCAN and 570 eV in r²SCAN. DD-r²SCAN is a dielectric-dependent global hybrid on r²SCAN, whose 8.5% of exact exchange is the inverse of r²SCAN's optical permittivity. G₀W₀ gives only the slope of the host's gap, on r²SCAN's orbitals and lattice and among 6×6×6 k-points, and warned that its gap or screening isn't converged. Each relaxed cell was searched for lower electronic states, with an open shell's net spin held. A strained one starts from the unstrained structure and magnetic order, so another form may come lower under strain. Dipoles come from the stress less the perfect supercell's, averaged over the defect's own symmetry. Charged formation energies have Kumagai and Oba's correction, with r²SCAN's static permittivity and its slope in the strain. Their dipoles take the band edge's own slope, in place of the program's estimated offset.", "known_error": "Against measurements, and as a share of their mean size, HSE06 missed the volumes of 12 dopants in Si, Ge, GaAs and diamond by 20% on average, the pressure shifts of 16 levels in Si, Ge, GaAs and InP by 19%, and the traceless dipoles of 6 defects in Si and diamond by 26%, with every clear sign right. Most of those levels' shifts are largely the band's own. No other host was checked, and so no oxide or nitride.", "definitions": "Strain and stress are positive in tension. The conventional cell's a lies along x and its b in the plane of x and y, and tensors are listed as xx, yy, zz, yz, xz and xy. The elastic dipole is minus the formation energy's slope in the strain, with the atoms' chemical potentials fixed. The relaxation volume is that energy's slope in the pressure, where 1 Å³ is 6.24 meV/GPa. It's the crystal's change of volume at a fixed number of sites. An atom's listed neighbours are only its nearest, and may leave out bonds that are over about a tenth longer. A charged defect's values depend on where its electrons go, and have the Fermi level tied to the valence band's top unless they name the conduction band. Where a strain splits either edge, dipoles and slopes take its mean, while the series takes the highest valence state and the lowest conduction one. Under biaxial strain the crystal is a film on the named plane with a free face, and under uniaxial stress a bar along the named direction with free sides, both by linear elasticity. Slopes are for the printed orientation under each equivalent plane or direction. The series takes at each sign the one that lowers the energy most, as if the defect could turn. Each charge is oriented and turned by itself, so the difference of two charges' printed slopes needn't be a level's.", "notes": [], "host_crystal": {"space_group": "Fd-3m", "a_b_c_Å": {"HSE06": [5.439, 5.439, 5.439]}, "volume_per_atom_Å3": {"HSE06": 20.11}, "bulk_modulus_GPa": {"HSE06": 98}, "elastic_constants_in_HSE06_GPa": {"C11": 169, "C12": 63, "C44": 81}, "band_gap_eV": {"HSE06": 1.14}, "gap_under_pressure_meV_per_GPa": {"HSE06": -17.8, "G₀W₀": -15.4}, "dipole_to_add_per_unit_charge_for_the_conduction_band_in_HSE06_eV": [-1.7, -1.7, -1.7, 0.0, 0.0, 0.0]}, "states": [{"charge": 2, "net_spin_μB": 0, "structure_in_HSE06": {"point_group_within_0.04_Å": "-43m", "in_words": "One Os lies between the sites, with 4 Si at 2.46 Å and 6 Si at 2.72 Å.", "nearest_atoms_Å": ["Os 0.00 0.00 0.00", "Si -1.42 -1.42 -1.42", "Si 1.42 1.42 -1.42", "Si -1.42 1.42 1.42", "Si 1.42 -1.42 1.42", "Si 2.72 0.00 0.00", "Si 0.00 0.00 -2.72", "Si -2.72 0.00 0.00", "Si 0.00 -2.72 0.00", "Si 0.00 2.72 0.00", "Si 0.00 0.00 2.72"]}, "Bader_charges_and_volumes_in_HSE06": "Os -0.72 e and 20.6 Å³", "elastic_dipole_eV": {"HSE06": [1.4, 1.4, 1.4, 0.0, 0.0, 0.0]}, "relaxation_volume_Å3": {"HSE06": 2.3}, "relaxation_volume_with_the_Fermi_level_at_the_conduction_band_Å3": {"HSE06": -3.4}}, {"charge": 1, "net_spin_μB": 1, "structure_in_HSE06": {"point_group_within_0.04_Å": "-42m", "in_words": "One Os lies between the sites, with 4 Si at 2.45 Å and 6 Si at 2.71 to 2.75 Å. The largest moments, in μB, are 0.44 on Os.", "nearest_atoms_Å": ["Os 0.00 0.00 0.00", "Si 1.41 -1.44 -1.41", "Si -1.41 1.44 -1.41", "Si -1.41 -1.44 1.41", "Si 1.41 1.44 1.41", "Si 2.71 0.00 0.00", "Si -2.71 0.00 0.00", "Si 0.00 0.00 2.71", "Si 0.00 0.00 -2.71", "Si 0.00 2.75 0.00", "Si 0.00 -2.75 0.00"]}, "Bader_charges_and_volumes_in_HSE06": "Os -0.76 e and 20.6 Å³", "elastic_dipole_eV": {"HSE06": [0.2, 3.0, 0.2, 0.0, 0.0, 0.0]}, "relaxation_volume_Å3": {"HSE06": 1.9}, "relaxation_volume_with_the_Fermi_level_at_the_conduction_band_Å3": {"HSE06": -1.0}}, {"charge": 0, "net_spin_μB": 2, "structure_in_HSE06": {"point_group_within_0.04_Å": "-43m", "in_words": "One Os lies between the sites, with 4 Si at 2.45 Å and 6 Si at 2.71 Å. The largest moments, in μB, are 0.86 on Os, 0.12 on Si, 0.12 on Si and 0.12 on Si.", "nearest_atoms_Å": ["Os 0.00 0.00 0.00", "Si -1.42 -1.42 -1.42", "Si 1.42 -1.42 1.42", "Si 1.42 1.42 -1.42", "Si -1.42 1.42 1.42", "Si -2.71 0.00 0.00", "Si 0.00 0.00 2.71", "Si 0.00 -2.71 0.00", "Si 0.00 0.00 -2.71", "Si 2.71 0.00 0.00", "Si 0.00 2.71 0.00"]}, "Bader_charges_and_volumes_in_HSE06": "Os -0.81 e and 20.6 Å³", "elastic_dipole_eV": {"HSE06": [0.8, 0.8, 0.8, 0.0, 0.0, 0.0]}, "relaxation_volume_Å3": {"HSE06": 1.3}}, {"charge": -1, "net_spin_μB": 1, "structure_in_HSE06": {"point_group_within_0.04_Å": "-42m", "in_words": "One Os lies between the sites, with 4 Si at 2.46 Å and 6 Si at 2.65 to 2.70 Å. The largest moments, in μB, are 0.45 on Os.", "nearest_atoms_Å": ["Os 0.00 0.00 0.00", "Si 1.43 1.40 -1.43", "Si -1.43 1.40 1.43", "Si -1.43 -1.41 -1.43", "Si 1.43 -1.41 1.43", "Si 0.00 2.65 0.00", "Si 0.00 -2.67 0.00", "Si -2.70 -0.01 0.00", "Si 0.00 -0.01 2.70", "Si 0.00 -0.01 -2.70", "Si 2.70 -0.01 0.00"]}, "Bader_charges_and_volumes_in_HSE06": "Os -0.89 e and 20.6 Å³", "elastic_dipole_eV": {"HSE06": [-0.8, -1.2, -0.8, 0.0, 0.0, 0.0]}, "relaxation_volume_Å3": {"HSE06": -1.5}, "relaxation_volume_with_the_Fermi_level_at_the_conduction_band_Å3": {"HSE06": 1.4}}], "levels": [{"transition": "(+2/+1)", "notes": ["In DD-r²SCAN and r²SCAN it lies outside the gap."], "above_the_valence_band_eV": {"HSE06": 0.02}, "growth_of_its_distance_from_the_valence_band_meV_per_GPa": {"HSE06": -3}, "growth_of_its_distance_from_the_conduction_band_meV_per_GPa": {"HSE06": -15}}, {"transition": "(+1/0)", "above_the_valence_band_eV": {"HSE06": 0.35}, "growth_of_its_distance_from_the_valence_band_meV_per_GPa": {"HSE06": -4}, "growth_of_its_distance_from_the_conduction_band_meV_per_GPa": {"HSE06": -14}}, {"transition": "(0/-1)", "notes": ["In r²SCAN it lies outside the gap."], "above_the_valence_band_eV": {"HSE06": 1.13}, "growth_of_its_distance_from_the_valence_band_meV_per_GPa": {"HSE06": -17}, "growth_of_its_distance_from_the_conduction_band_meV_per_GPa": {"HSE06": 0}}], "agreement_of_the_methods": "Each of the defect's volumes and slopes has 3 methods. Of the 21 that aren't close to zero, they agree on every sign, and their range is a median 12% of the largest size. They agree on the order of the charges' volumes.", "series_in_HSE06": {"hydrostatic_pressure": {"volume_change_%": [-1.5, 0.0, 1.5], "pressure_GPa": [1.52, 0.0, -1.42], "band_gap_eV": [1.109, 1.136, 1.162], "charge_+2": {"change_in_formation_energy_meV": [24, 0, -20], "the_same_at_the_conduction_band_meV": [-30, 0, 32], "mean_distance_from_Os_to_its_10_nearest_Si_Å": [2.605, 2.616, 2.626]}, "charge_+1": {"change_in_formation_energy_meV": [19, 0, -16], "the_same_at_the_conduction_band_meV": [-8, 0, 10], "mean_distance_from_Os_to_its_9_nearest_Si_Å": [2.588, 2.598, 2.608]}, "charge_0": {"change_in_formation_energy_meV": [13, 0, -11], "mean_distance_from_Os_to_its_10_nearest_Si_Å": [2.597, 2.608, 2.619]}, "charge_-1": {"change_in_formation_energy_meV": [-13, 0, 14], "mean_distance_from_Os_to_its_10_nearest_Si_Å": [2.587, 2.597, 2.607]}, "(+2/+1)_above_the_valence_band_eV": [0.011, 0.016, 0.021], "(+1/0)_above_the_valence_band_eV": [0.349, 0.355, 0.36], "(0/-1)_above_the_valence_band_eV": [1.1, 1.127, 1.152]}, "biaxial_strain_on_(0 0 1)_unless_another_is_named": {"strain_%": [-2.0, -1.0, 0.0, 1.0, 2.0], "stress_GPa": [-3.92, -1.9, 0.0, 1.8, 3.49], "volume_change_per_unit_strain": 1.26, "band_gap_eV": [0.89, 1.015, 1.136, 0.965, 0.799], "what_spin–orbit_coupling_would_add_to_that_rise_meV": [0, 0, 0, -14, -16], "charge_+2": {"change_in_formation_energy_meV": [229, 110, 0, 153, 302], "the_same_at_the_conduction_band_meV": [-263, -132, 0, -189, -372], "mean_distance_from_Os_to_its_10_nearest_Si_Å": [2.598, 2.607, 2.616, 2.625, 2.634]}, "charge_+1": {"plane": ["(0 1 0)", "(0 1 0)", null, "(0 0 1)", "(0 0 1)"], "change_in_formation_energy_meV": [53, 26, 0, 47, 91], "the_same_at_the_conduction_band_meV": [-193, -95, 0, -124, -246], "mean_distance_from_Os_to_its_9_nearest_Si_Å": [2.574, 2.586, 2.598, 2.607, 2.615]}, "charge_0": {"change_in_formation_energy_meV": [8, 7, 0, -12, -30], "mean_distance_from_Os_to_its_10_nearest_Si_Å": [2.59, 2.599, 2.608, 2.617, 2.627]}, "charge_-1": {"plane": ["(0 0 1)", "(0 0 1)", null, "(0 1 0)", "(0 1 0)"], "change_in_formation_energy_meV": [-150, -67, 0, -89, -194], "mean_distance_from_Os_to_its_10_nearest_Si_Å": [2.583, 2.59, 2.597, 2.607, 2.617]}, "(+2/+1)_above_the_valence_band_eV": [-0.16, -0.068, 0.016, -0.09, -0.195], "notes": ["At -2%, -1%, +1% and +2%, (+2/+1) lies in the valence band, so the charge +2 isn't stable in the gap there, though the supercell holds it.", "At -2%, -1%, +1% and +2%, (0/-1) lies in the conduction band, so the charge -1 isn't stable in the gap there, though the supercell holds it."], "(+1/0)_above_the_valence_band_eV": [0.311, 0.336, 0.355, 0.295, 0.234], "(0/-1)_above_the_valence_band_eV": [0.968, 1.052, 1.127, 1.05, 0.962]}, "uniaxial_stress_along_[1 1 0]_unless_another_is_named": {"strain_%": [-1.0, 0.0, 1.0], "stress_GPa": [-1.76, 0.0, 1.7], "volume_change_per_unit_strain": 0.59, "band_gap_eV": [1.027, 1.136, 1.048], "what_spin–orbit_coupling_would_add_to_that_rise_meV": [-13, 0, -5], "charge_+2": {"change_in_formation_energy_meV": [154, 0, 69], "the_same_at_the_conduction_band_meV": [-64, 0, -107], "mean_distance_from_Os_to_its_10_nearest_Si_Å": [2.612, 2.616, 2.62]}, "charge_+1": {"direction": ["[1 0 -1]", null, "[1 1 0]"], "change_in_formation_energy_meV": [63, 0, 22], "the_same_at_the_conduction_band_meV": [-46, 0, -66], "mean_distance_from_Os_to_its_9_nearest_Si_Å": [2.591, 2.598, 2.601]}, "charge_0": {"change_in_formation_energy_meV": [3, 0, -7], "mean_distance_from_Os_to_its_10_nearest_Si_Å": [2.604, 2.608, 2.612]}, "charge_-1": {"direction": ["[1 1 0]", null, "[1 0 -1]"], "change_in_formation_energy_meV": [-84, 0, -45], "mean_distance_from_Os_to_its_10_nearest_Si_Å": [2.593, 2.597, 2.609]}, "(+2/+1)_above_the_valence_band_eV": [-0.075, 0.016, -0.031], "notes": ["At -1% and +1%, (+2/+1) lies in the valence band, so the charge +2 isn't stable in the gap there, though the supercell holds it.", "At -1% and +1%, (0/-1) lies in the conduction band, so the charge -1 isn't stable in the gap there, though the supercell holds it."], "(+1/0)_above_the_valence_band_eV": [0.294, 0.355, 0.327], "(0/-1)_above_the_valence_band_eV": [1.04, 1.127, 1.088]}}, "run_times": ["HSE06 relaxation and search for lower states of the perfect supercell, in the DFT code (256 atoms): 30 s on one H200.", "HSE06 relaxation and search for lower states, in the DFT code, 4 runs (257 atoms): 42 to 104 s each on one H200.", "HSE06 relaxations and searches for lower states under strain of the perfect supercell, in the DFT code, 3 runs (256 atoms): 59 to 105 s each on one H100.", "HSE06 relaxations and searches for lower states under strain of the perfect supercell, in the DFT code, 2 runs (256 atoms): 56 to 61 s each on one H200.", "HSE06 relaxations and searches for lower states under strain, in the DFT code, 4 runs (257 atoms): 258 to 605 s each on one H200.", "DD-r²SCAN relaxation and search for lower states of the perfect supercell, in the DFT code (256 atoms): 62 s on one H200.", "DD-r²SCAN relaxation and search for lower states, in the DFT code, 4 runs (257 atoms): 66 to 151 s each on one H200.", "r²SCAN relaxation and search for lower states of the perfect supercell, in the DFT code (256 atoms): 229 s on 16 vCPUs (AMD EPYC).", "r²SCAN relaxation and search for lower states, in the DFT code, 4 runs (257 atoms): 257 to 771 s each on 16 vCPUs (AMD EPYC, Intel Xeon)."]}